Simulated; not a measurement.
{"series": "Ordered monolayers: O–H* + R–SiMe₂(NMe₂) → O–SiMe₂R* + HNMe₂; hydroxylated monoclinic HfO₂(001), with 7.6 bridging OH per nm²; 2.53 molecules per nm²", "what_changes": "the tail", "about": "These values are gathered from the members' own records, and the series may have further members that aren't given here. A pair of members is compared in the methods that have both. The methods disagree on it if two put it in opposite orders, each by more than any stated margin, and it's otherwise too close to tell if one is within that margin. Signs are counted likewise. A percentage is null where the mean size is within the margin. Agreement between methods doesn't show that they're right.", "quantities": [{"quantity": "the energy of the equation, per molecule, in eV", "methods_and_checks": ["Plane-wave PAW DFT in VASP 6.6.1, at 0 K with no vibrations. rev-vdW-DF2 relaxed the structures, and r²SCAN+rVV10, optB88-vdW and BEEF-vdW are single points on those. These calculations missed our marks against measured monolayers, as their changes of work function are off by 69 to 87%, mostly too negative, and their energies are unchecked. A second, harder search of 55 random layers found a packing over 0.1 eV lower for 3 of them, by up to 0.3 eV (16%). It moved their changes of work function, which depend strongly on the packing, by about 0.14 eV (12%) on average, and by up to 1.6 eV."], "members": [{"member": "R = butyl", "rev-vdW-DF2": -0.98, "r²SCAN+rVV10": -1.06, "optB88-vdW": -1.22, "BEEF-vdW": -0.8}, {"member": "R = phenyl", "rev-vdW-DF2": -0.89, "r²SCAN+rVV10": -1.02, "optB88-vdW": -1.15, "BEEF-vdW": -0.59}, {"member": "R = octyl", "rev-vdW-DF2": -1.26, "r²SCAN+rVV10": -1.35, "optB88-vdW": -1.64, "BEEF-vdW": -1.04}, {"member": "R = 1H,1H,2H,2H-perfluorodecyl", "rev-vdW-DF2": -1.33, "r²SCAN+rVV10": -1.55, "optB88-vdW": -1.86, "BEEF-vdW": -1.28}, {"member": "R = dodecyl", "rev-vdW-DF2": -1.57, "r²SCAN+rVV10": -1.65, "optB88-vdW": -2.07, "BEEF-vdW": -1.3}, {"member": "R = octadecyl", "rev-vdW-DF2": -2.05, "r²SCAN+rVV10": -2.11, "optB88-vdW": -2.75, "BEEF-vdW": -1.75}], "agreement": {"margin": 0.1, "all methods": {"on_each_member's_sign": {"agree": 6, "disagree": 0}, "on_each_pair's_order": {"agree": 12, "disagree": 0, "too_close_to_tell": 3}}, "r²SCAN+rVV10 against rev-vdW-DF2": {"on_each_member's_sign": {"agree": 6, "disagree": 0}, "on_each_pair's_order": {"agree": 12, "disagree": 0, "too_close_to_tell": 3}, "mean_difference": -0.11, "mean_absolute_difference_as_percent_of_the_mean_size": 8.2, "mean_absolute_difference_in_changes_between_members_as_percent_of_their_mean_size": 12.6}, "optB88-vdW against rev-vdW-DF2": {"on_each_member's_sign": {"agree": 6, "disagree": 0}, "on_each_pair's_order": {"agree": 13, "disagree": 0, "too_close_to_tell": 2}, "mean_difference": -0.435, "mean_absolute_difference_as_percent_of_the_mean_size": 32.3, "mean_absolute_difference_in_changes_between_members_as_percent_of_their_mean_size": 42.3}, "BEEF-vdW against rev-vdW-DF2": {"on_each_member's_sign": {"agree": 6, "disagree": 0}, "on_each_pair's_order": {"agree": 12, "disagree": 0, "too_close_to_tell": 3}, "mean_difference": 0.22, "mean_absolute_difference_as_percent_of_the_mean_size": 16.3, "mean_absolute_difference_in_changes_between_members_as_percent_of_their_mean_size": 21.7}}}, {"quantity": "the change of work function, in eV", "methods_and_checks": ["Plane-wave PAW DFT in VASP 6.6.1, at 0 K with no vibrations. rev-vdW-DF2 relaxed the structures, and r²SCAN+rVV10, optB88-vdW and BEEF-vdW are single points on those. These calculations missed our marks against measured monolayers, as their changes of work function are off by 69 to 87%, mostly too negative, and their energies are unchecked. A second, harder search of 55 random layers found a packing over 0.1 eV lower for 3 of them, by up to 0.3 eV (16%). It moved their changes of work function, which depend strongly on the packing, by about 0.14 eV (12%) on average, and by up to 1.6 eV."], "members": [{"member": "R = butyl", "rev-vdW-DF2": -0.31, "r²SCAN+rVV10": -0.3, "optB88-vdW": -0.31, "BEEF-vdW": -0.27}, {"member": "R = phenyl", "rev-vdW-DF2": -0.48, "r²SCAN+rVV10": -0.47, "optB88-vdW": -0.48, "BEEF-vdW": -0.44}, {"member": "R = octyl", "rev-vdW-DF2": -0.37, "r²SCAN+rVV10": -0.35, "optB88-vdW": -0.36, "BEEF-vdW": -0.33}, {"member": "R = 1H,1H,2H,2H-perfluorodecyl", "rev-vdW-DF2": 0.48, "r²SCAN+rVV10": 0.51, "optB88-vdW": 0.49, "BEEF-vdW": 0.52}, {"member": "R = dodecyl", "rev-vdW-DF2": -0.34, "r²SCAN+rVV10": -0.32, "optB88-vdW": -0.34, "BEEF-vdW": -0.3}, {"member": "R = octadecyl", "rev-vdW-DF2": -0.34, "r²SCAN+rVV10": -0.32, "optB88-vdW": -0.33, "BEEF-vdW": -0.3}], "agreement": {"margin": 0.3, "all methods": {"on_each_member's_sign": {"agree": 3, "disagree": 0, "too_close_to_tell": 3}, "on_each_pair's_order": {"agree": 5, "disagree": 0, "too_close_to_tell": 10}}, "r²SCAN+rVV10 against rev-vdW-DF2": {"on_each_member's_sign": {"agree": 5, "disagree": 0, "too_close_to_tell": 1}, "on_each_pair's_order": {"agree": 5, "disagree": 0, "too_close_to_tell": 10}, "mean_difference": 0.0183, "mean_absolute_difference_as_percent_of_the_mean_size": 4.7, "mean_absolute_difference_in_changes_between_members_as_percent_of_their_mean_size": 2.6}, "optB88-vdW against rev-vdW-DF2": {"on_each_member's_sign": {"agree": 6, "disagree": 0}, "on_each_pair's_order": {"agree": 5, "disagree": 0, "too_close_to_tell": 10}, "mean_difference": 0.005, "mean_absolute_difference_as_percent_of_the_mean_size": 1.3, "mean_absolute_difference_in_changes_between_members_as_percent_of_their_mean_size": 1.8}, "BEEF-vdW against rev-vdW-DF2": {"on_each_member's_sign": {"agree": 3, "disagree": 0, "too_close_to_tell": 3}, "on_each_pair's_order": {"agree": 5, "disagree": 0, "too_close_to_tell": 10}, "mean_difference": 0.04, "mean_absolute_difference_as_percent_of_the_mean_size": 10.3, "mean_absolute_difference_in_changes_between_members_as_percent_of_their_mean_size": 0.0}}}]}